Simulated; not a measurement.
{"formula": "FrHF2", "space_group": "I4/mcm", "property": "effective masses", "method": {"name": "r²SCAN without spin–orbit coupling or phonons, as the bare bands' conductivity masses, averaged over each edge's carriers at 300 K", "program": "The DFT code and BoltzTraP2 26.3.1"}, "notes": ["A carrier's mass is the harmonic mean over directions.", "The distance to the next band is the least at one k-point, among the states within 0.1 eV of the edge.", "A density-of-states mass gives the effective density of states at 300 K, and can lie under the conductivity mass where a band isn't parabolic.", "Spin–orbit coupling on its heavy atoms can change the masses markedly.", "The remaining notes are on the crystal's structure and ground state.", "Nearly all the compounds of Fr from which the hull is built are copies of like elements' compounds, so a missing competing phase is likelier than usual.", "The gap of a halide in r²SCAN is typically 25 to 35% too narrow, by our tests.", "With spin–orbit coupling a gap in r²SCAN is usually too narrow, so it needn't be nearer the real one than the gap without."], "caution": "Some of these results are doubtful; see the notes after them.", "values": {"electron_mass_mₑ": 0.43, "electron_masses_by_direction_mₑ": {"in the ab plane": 0.39, "along c": 0.54}, "electron_density_of_states_mass_mₑ": 0.43, "effective_density_of_conduction_states_at_300_K_per_cm3": 7.1e+18, "conduction_bottom_at": "Γ", "distance_to_the_next_conduction_band_eV": 1.89, "hole_mass_mₑ": 3.4, "hole_masses_by_direction_mₑ": {"in the ab plane": 3.3, "along c": 3.7}, "hole_density_of_states_mass_mₑ": 3.1, "effective_density_of_valence_states_at_300_K_per_cm3": 1.3e+20, "valence_top_at": "Γ", "distance_to_the_next_valence_band_eV": 0.06}, "structure": {"cell": {"a": 6.231, "c": 8.069}, "sites": [["Fr", "4a", 0, 0, 0.25], ["H", "4d", 0, 0.5, 0], ["F", "8h", 0.1292, 0.6292, 0]], "relaxed_in": "r²SCAN", "starting_structure": "a guess, made by putting other elements into another crystal's structure, with its cell estimated from like compounds, by learned potentials and a fit to DFT's volumes"}, "ground_state": {"method": "r²SCAN", "program": "dft", "energy_above_hull_meV_per_atom": 0, "magnetic_order": "none"}, "notes_on_the_results": {"on_the_method": {"known_error": "We have no test on bands as narrow as its holes', whose masses depend strongly on the functional, and whose real carriers often hop as small polarons, while in our tests the electrons' masses of 12 semiconductors were 8% off HSE06's."}}, "run_times": {"this_property": ["r²SCAN single point with band energies, 4 runs (8 atoms, 75 k-points): from 10 s (bands at 25 k-points) to 24 s (bands at 167 k-points) on 4 vCPUs (Intel Xeon), summing to 63 s.", "r²SCAN single point with band energies, 2 runs (8 atoms, 75 k-points, bands at 320 k-points): 9 to 10 s each on 16 vCPUs (Intel Xeon).", "BoltzTraP2, band interpolation and Boltzmann transport (8 atoms, 7 bands, 282 irreducible k-points): 14 s on 4 vCPUs (AMD EPYC).", "Together these used 10 vCPU-minutes."]}}